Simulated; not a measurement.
{"property": "ideal compressive strength", "host": "ZnO", "host_structure": "wurtzite", "load": "compression along [0 0 0 1]", "series": ["Ideal strengths of wurtzite ZnO", "The ideal strength of wurtzite crystals in compression along [0 0 0 1]"], "definition": "The crystal is shortened along [0 0 0 1], which is z, with its atoms and the other five stresses relaxed. The stress and strain along z count as positive in compression. The x axis is along [2 -1 -1 0]. The ideal strength is the first peak of the true stress against the engineering strain, along a path that keeps the cell's periodicity and the symmetry that the load leaves. It is an upper bound for a crystal with no defects, and real ones usually fail far below it.", "method": "r²SCAN, PBEsol and RPBE each relaxed the crystal and followed its own path, in VASP 6.6.1 (a patched build), in a cell of 4 atoms with 3,000 k-points and Gaussian smearing of 0.1 eV. All values are from plane waves to 600 eV and the PAW datasets Zn_GW and O_GW_new. Stresses were corrected for the basis's Pulay stress. An optimiser of ours relaxed whatever the load's symmetry leaves free, until what was left should change the stress by about 1% or 0.02 GPa, though a point, even the peak, can be some 6% high where the crystal is about to give way. The highest point was then nudged, within that symmetry, and relaxed again more tightly. A fall of under 2% or 0.03 GPa isn't counted as a peak. The peak is the highest calculated point, so its strain can be off by half a step, and its stress can be about 2% low. HSE06 is a single point at r²SCAN's peak, on 144 k-points. Its stress is the slope of its energy along that path, with r²SCAN's change to the finer mesh added, so it only estimates its own peak. The runs had no spin. r²SCAN's path was tested near its highest stress, and further back if it was unstable there. The test took the phonons by finite displacements (Phonopy), at the 8 wavevectors of a supercell of 32 atoms with 81 k-points, and long waves in every direction from the elastic constants under that stress. It misses instabilities at other wavevectors, and any that has healed by that strain. Wavevectors are in the conventional cell's reciprocal vectors. Gaps are those on the k-mesh. There is no spin–orbit coupling, zero-point motion or temperature.", "known_errors": "Values of this sort haven't been checked against measurements. In a sample of cases, a finer k-mesh with less smearing moved most peaks by under 1%, but several metals' by up to 7%. Where a curve pauses, the mesh can also decide whether that pause counts as the first peak, and so change the value severalfold. Single points in a second code, our DFT code, on the same structures gave most peak stresses within 2%, and all over 1 GPa within 6%. Where PBEsol's peak was estimated in the same way as HSE06's, as a test, it missed that functional's own by 1% at the median, but by over 10% in a few cases.", "peak_stress_GPa": {"r2SCAN": 7.46, "PBEsol": 7.73, "RPBE": 8.47, "HSE06": 8.27}, "agreement": "The methods span 1.01 GPa, or 13% of their mean size.", "strain_at_the_peak_percent": {"r2SCAN": 8.0, "PBEsol": 9.2, "RPBE": 10.0}, "how_the_path_ends": {"r2SCAN, PBEsol and RPBE": "The stress passes through a smooth peak."}, "earlier_instability": "In r²SCAN no tested phonon or long wave is clearly unstable at a strain of 8.0%, where the stress is 100% of its highest.", "peak_stress_over_modulus_under_this_load_r2SCAN": 0.051, "unstrained_crystal": {"space_group": "P6_3mc (186)", "conventional_cell_to_which_the_indices_refer": {"r2SCAN": {"a_ang": 3.24, "c_ang": 5.217, "gamma": 120.0}, "PBEsol": {"a_ang": 3.231, "c_ang": 5.217, "gamma": 120.0}, "RPBE": {"a_ang": 3.32, "c_ang": 5.356, "gamma": 120.0}}, "modulus_under_this_load_from_the_elastic_constants_r2SCAN_GPa": 146, "the_same_from_a_parabola_through_the_path's_first_three_points_r2SCAN_GPa": 162, "structure_r2SCAN": {"cell_ang": [[3.24, 0.0, 0.0], [-1.62, 2.806, 0.0], [0.0, 0.0, 5.217]], "atoms_ang": ["Zn 0.000 1.871 -0.008", "Zn 1.620 0.935 2.601", "O 0.000 1.871 1.974", "O 1.620 0.935 4.583"]}}, "path_r2SCAN": {"columns": ["strain_percent", "stress_GPa", "energy_meV_per_atom", "volume_change_percent", "strain_along_x_percent", "strain_along_y_percent", "the_Zn–O_bond_that_stretches_most_ang", "gap_eV"], "rows": ["0.0 | 0.0 | 0.0 | 0.0 | 0.0 | 0.0 | 1.982 | 1.23", "0.8 | 1.21 | 0.3 | -0.3 | 0.3 | 0.3 | 1.98 | 1.25", "2.0 | 2.67 | 2.1 | -0.7 | 0.7 | 0.7 | 1.98 | 1.27", "4.0 | 4.9 | 8.0 | -1.3 | 1.4 | 1.4 | 1.981 | 1.3", "6.0 | 6.6 | 16.9 | -2.0 | 2.1 | 2.1 | 1.985 | 1.34", "8.0 | 7.46 | 27.9 | -2.7 | 2.9 | 2.9 | 1.994 | 1.37", "8.8 | 7.43 | 32.6 | -2.9 | 3.2 | 3.2 | 2.0 | 1.38", "10.0 | 7.38 | 39.7 | -3.3 | 3.7 | 3.7 | 2.01 | 1.4", "12.0 | 5.84 | 50.7 | -3.9 | 4.5 | 4.5 | 2.041 | 1.45"]}, "tests_of_stability_r2SCAN": {"columns": ["strain_percent", "lowest_phonon", "stiffness_of_the_softest_long_wave_GPa"], "rows": ["8.0 | 2.27 THz at q = (0, 0.5, 0) | 11.7"]}, "path_PBEsol_strain_percent_and_stress_GPa": "0.0 0.0; 0.8 1.09; 2.0 2.68; 4.0 4.92; 6.0 6.61; 8.0 7.57; 9.2 7.73; 10.0 7.69; 10.5 7.5; 11.0 7.33; 12.0 6.48", "path_RPBE_strain_percent_and_stress_GPa": "0.0 0.01; 0.8 1.09; 2.0 2.63; 4.0 4.93; 6.0 6.7; 8.0 7.95; 10.0 8.47; 11.0 8.46; 12.0 7.97", "at_the_highest_stress_r2SCAN": {"space_group": "P6_3mc (186)", "stresses_xx_yy_zz_yz_xz_xy_GPa_tension_positive": [-0.01, -0.01, -7.46, 0.0, 0.0, 0.0], "bonds_in_the_cell_with_their_lengths_unstrained_and_here_ang": ["2 Zn–O: 1.98 to 1.99", "6 Zn–O: 1.97 to 1.97"], "structure": {"cell_ang": [[3.332, 0.0, 0.0], [-1.666, 2.886, 0.0], [0.0, 0.0, 4.799]], "atoms_ang": ["Zn 0.000 1.924 -0.092", "Zn 1.666 0.962 2.307", "O 0.000 1.924 1.902", "O 1.666 0.962 4.301"]}}, "gaps_there_on_HSE06's_mesh_eV": {"HSE06": 2.65, "r2SCAN": 1.37}, "run_times": ["r²SCAN relaxation of the crystal, in VASP (4 atoms): 609 s on 16 vCPUs (AMD EPYC).", "r²SCAN relaxations along the path, in VASP (4 atoms): 996 s on 16 vCPUs (AMD EPYC).", "HSE06 single point at the peak, in VASP (4 atoms): 485 s on 32 vCPUs (AMD EPYC).", "r²SCAN single point at the peak, in VASP (4 atoms): 23 s on 16 vCPUs (AMD EPYC).", "r²SCAN phonons and stiffness of the unstrained crystal, in VASP (32 atoms): 4,024 s on 32 vCPUs (AMD EPYC).", "r²SCAN phonons and stiffness of the strained crystal, in VASP (32 atoms): 2,154 s on 32 vCPUs (AMD EPYC).", "PBEsol relaxation of the crystal, in VASP (4 atoms): 155 s on 16 vCPUs (AMD EPYC).", "PBEsol relaxations along the path, in VASP (4 atoms): 330 s on 16 vCPUs (AMD EPYC).", "RPBE relaxation of the crystal, in VASP (4 atoms): 67 s on 16 vCPUs (Intel Xeon).", "RPBE relaxations along the path, in VASP (4 atoms): 391 s on 16 vCPUs (AMD EPYC)."]}